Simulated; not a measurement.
{"series": "Paramagnetic pairs with W on a site of In in crystalline InGaZnO₄, with Ga and Zn ordered in rows, at the charge +2", "what_changes": "its partner (a small v is a vacancy)", "about": "These values are gathered from the members' own records, and the series may have further members that aren't given here. A pair of members is compared in the methods that have both. The methods disagree on it if two put it in opposite orders, each by more than any stated margin, and it's otherwise too close to tell if one is within that margin. Signs are counted likewise. A percentage is null where the mean size is within the margin. Agreement between methods doesn't show that they're right.", "quantities": [{"quantity": "the principal hyperfine coupling of ⁶⁹Ga, for the shell and along the axis where it's largest in HSE06, in MHz", "methods_and_checks": ["These are calculated by DFT in VASP, in HSE06, a dielectric-dependent PBE0, r²SCAN and PBEsol, all at HSE06's static structure, with no spin–orbit coupling. Even in the hybrids, a small isotropic part can be off by tens of per cent or more for that reason, as each record's tests on radicals show. Each cell has one k-point. For the same spin density a coupling goes as 1/S. Against measured couplings, HSE06's median error in size was 7% for nuclei other than transition-metal guests' own, which passed our check, and 39% for those, which missed it: d³ and d⁵ ions were too small, and the d⁷ and d⁸ ions of Co, Ni and Cu too large."], "members": [{"member": "Mg_Zn, S = 1/2", "note": "on site 1 of In's 2 kinds (6 O at a mean 2.19 Å in the crystal); its one k-point may be rough; the PAW file's error in its metal's a is large. In PBEsol this coupling differs between the one k-point and a mesh by 17% of the larger.", "HSE06": 30.5, "DD-PBE0": 30.5, "r²SCAN": 34.8, "PBEsol": 25.1}, {"member": "v_Ga, S = 1", "note": "on site 2 of In's 2 kinds (6 O at a mean 2.19 Å in the crystal)", "HSE06": -47.5, "DD-PBE0": -47.1, "r²SCAN": -46.3, "PBEsol": -41.4}, {"member": "v_In, S = 1", "note": "on site 1 of In's 2 kinds (6 O at a mean 2.19 Å in the crystal) and site 1 of In's 2 kinds (6 O at a mean 2.19 Å in the crystal)", "HSE06": -3.56, "DD-PBE0": -3.48, "r²SCAN": -6.8, "PBEsol": -7.62}, {"member": "v_Zn, S = 1/2", "note": "on site 1 of In's 2 kinds (6 O at a mean 2.19 Å in the crystal); perhaps not the lowest state", "HSE06": -104.0, "DD-PBE0": -103.0, "r²SCAN": -104.0, "PBEsol": -90.9}], "agreement": {"margin": 1.0, "all methods": {"on_each_member's_sign": {"agree": 4, "disagree": 0}, "on_each_pair's_order": {"agree": 6, "disagree": 0}}, "DD-PBE0 against HSE06": {"on_each_member's_sign": {"agree": 4, "disagree": 0}, "on_each_pair's_order": {"agree": 6, "disagree": 0}, "mean_difference": 0.37, "mean_absolute_difference_as_percent_of_the_mean_size": 0.8, "mean_absolute_difference_in_changes_between_members_as_percent_of_their_mean_size": 0.7}, "r²SCAN against HSE06": {"on_each_member's_sign": {"agree": 4, "disagree": 0}, "on_each_pair's_order": {"agree": 6, "disagree": 0}, "mean_difference": 0.565, "mean_absolute_difference_as_percent_of_the_mean_size": 4.7, "mean_absolute_difference_in_changes_between_members_as_percent_of_their_mean_size": 5.3}, "PBEsol against HSE06": {"on_each_member's_sign": {"agree": 4, "disagree": 0}, "on_each_pair's_order": {"agree": 6, "disagree": 0}, "mean_difference": 2.43, "mean_absolute_difference_as_percent_of_the_mean_size": 15.4, "mean_absolute_difference_in_changes_between_members_as_percent_of_their_mean_size": 14.7}}}, {"quantity": "the principal hyperfine coupling of ¹¹⁵In, for the shell and along the axis where it's largest in HSE06, in MHz", "methods_and_checks": ["These are calculated by DFT in VASP, in HSE06, a dielectric-dependent PBE0, r²SCAN and PBEsol, all at HSE06's static structure, with no spin–orbit coupling. Even in the hybrids, a small isotropic part can be off by tens of per cent or more for that reason, as each record's tests on radicals show. Each cell has one k-point. For the same spin density a coupling goes as 1/S. Against measured couplings, HSE06's median error in size was 7% for nuclei other than transition-metal guests' own, which passed our check, and 39% for those, which missed it: d³ and d⁵ ions were too small, and the d⁷ and d⁸ ions of Co, Ni and Cu too large."], "members": [{"member": "Mg_Zn, S = 1/2", "note": "on site 1 of In's 2 kinds (6 O at a mean 2.19 Å in the crystal); its one k-point may be rough; the PAW file's error in its metal's a is large", "HSE06": 380.0, "DD-PBE0": 378.0, "r²SCAN": 482.0, "PBEsol": 696.0}, {"member": "v_Ga, S = 1", "note": "on site 2 of In's 2 kinds (6 O at a mean 2.19 Å in the crystal)", "HSE06": -5.47, "DD-PBE0": -5.34, "r²SCAN": -6.77, "PBEsol": -8.37}, {"member": "v_In, S = 1", "note": "on site 1 of In's 2 kinds (6 O at a mean 2.19 Å in the crystal) and site 1 of In's 2 kinds (6 O at a mean 2.19 Å in the crystal)", "HSE06": -105.0, "DD-PBE0": -103.0, "r²SCAN": -96.5, "PBEsol": -95.9}, {"member": "v_Zn, S = 1/2", "note": "on site 1 of In's 2 kinds (6 O at a mean 2.19 Å in the crystal); perhaps not the lowest state", "HSE06": -12.4, "DD-PBE0": -12.1, "r²SCAN": -12.3, "PBEsol": -15.1}], "agreement": {"margin": 1.0, "all methods": {"on_each_member's_sign": {"agree": 4, "disagree": 0}, "on_each_pair's_order": {"agree": 6, "disagree": 0}}, "DD-PBE0 against HSE06": {"on_each_member's_sign": {"agree": 4, "disagree": 0}, "on_each_pair's_order": {"agree": 6, "disagree": 0}, "mean_difference": 0.108, "mean_absolute_difference_as_percent_of_the_mean_size": 0.9, "mean_absolute_difference_in_changes_between_members_as_percent_of_their_mean_size": 0.8}, "r²SCAN against HSE06": {"on_each_member's_sign": {"agree": 4, "disagree": 0}, "on_each_pair's_order": {"agree": 6, "disagree": 0}, "mean_difference": 27.3, "mean_absolute_difference_as_percent_of_the_mean_size": 22.3, "mean_absolute_difference_in_changes_between_members_as_percent_of_their_mean_size": 21.8}, "PBEsol against HSE06": {"on_each_member's_sign": {"agree": 4, "disagree": 0}, "on_each_pair's_order": {"agree": 6, "disagree": 0}, "mean_difference": 79.9, "mean_absolute_difference_as_percent_of_the_mean_size": 65.8, "mean_absolute_difference_in_changes_between_members_as_percent_of_their_mean_size": 66.2}}}, {"quantity": "the principal hyperfine coupling of ¹⁷O, for the shell and along the axis where it's largest in HSE06, in MHz", "methods_and_checks": ["These are calculated by DFT in VASP, in HSE06, a dielectric-dependent PBE0, r²SCAN and PBEsol, all at HSE06's static structure, with no spin–orbit coupling. Even in the hybrids, a small isotropic part can be off by tens of per cent or more for that reason, as each record's tests on radicals show. Each cell has one k-point. For the same spin density a coupling goes as 1/S. Against measured couplings, HSE06's median error in size was 7% for nuclei other than transition-metal guests' own, which passed our check, and 39% for those, which missed it: d³ and d⁵ ions were too small, and the d⁷ and d⁸ ions of Co, Ni and Cu too large."], "members": [{"member": "Mg_Zn, S = 1/2", "note": "on site 1 of In's 2 kinds (6 O at a mean 2.19 Å in the crystal); its one k-point may be rough; the PAW file's error in its metal's a is large", "HSE06": -14.5, "DD-PBE0": -14.5, "r²SCAN": -19.7, "PBEsol": -18.5}, {"member": "v_Ga, S = 1", "note": "on site 2 of In's 2 kinds (6 O at a mean 2.19 Å in the crystal)", "HSE06": -154.0, "DD-PBE0": -154.0, "r²SCAN": -165.0, "PBEsol": -100.0}, {"member": "v_In, S = 1", "note": "on site 1 of In's 2 kinds (6 O at a mean 2.19 Å in the crystal) and site 1 of In's 2 kinds (6 O at a mean 2.19 Å in the crystal)", "HSE06": -154.0, "DD-PBE0": -154.0, "r²SCAN": -150.0, "PBEsol": -86.2}, {"member": "v_Zn, S = 1/2", "note": "on site 1 of In's 2 kinds (6 O at a mean 2.19 Å in the crystal); perhaps not the lowest state", "HSE06": -302.0, "DD-PBE0": -302.0, "r²SCAN": -333.0, "PBEsol": -198.0}], "agreement": {"margin": 1.0, "all methods": {"on_each_member's_sign": {"agree": 4, "disagree": 0}, "on_each_pair's_order": {"agree": 5, "disagree": 0, "too_close_to_tell": 1}}, "DD-PBE0 against HSE06": {"on_each_member's_sign": {"agree": 4, "disagree": 0}, "on_each_pair's_order": {"agree": 5, "disagree": 0, "too_close_to_tell": 1}, "mean_difference": 0.0, "mean_absolute_difference_as_percent_of_the_mean_size": 0.0, "mean_absolute_difference_in_changes_between_members_as_percent_of_their_mean_size": 0.0}, "r²SCAN against HSE06": {"on_each_member's_sign": {"agree": 4, "disagree": 0}, "on_each_pair's_order": {"agree": 5, "disagree": 0, "too_close_to_tell": 1}, "mean_difference": -10.8, "mean_absolute_difference_as_percent_of_the_mean_size": 8.2, "mean_absolute_difference_in_changes_between_members_as_percent_of_their_mean_size": 12.8}, "PBEsol against HSE06": {"on_each_member's_sign": {"agree": 4, "disagree": 0}, "on_each_pair's_order": {"agree": 5, "disagree": 0, "too_close_to_tell": 1}, "mean_difference": 55.5, "mean_absolute_difference_as_percent_of_the_mean_size": 36.8, "mean_absolute_difference_in_changes_between_members_as_percent_of_their_mean_size": 39.2}}}, {"quantity": "the principal hyperfine coupling of ⁶⁷Zn, for the shell and along the axis where it's largest in HSE06, in MHz", "methods_and_checks": ["These are calculated by DFT in VASP, in HSE06, a dielectric-dependent PBE0, r²SCAN and PBEsol, all at HSE06's static structure, with no spin–orbit coupling. Even in the hybrids, a small isotropic part can be off by tens of per cent or more for that reason, as each record's tests on radicals show. Each cell has one k-point. For the same spin density a coupling goes as 1/S. Against measured couplings, HSE06's median error in size was 7% for nuclei other than transition-metal guests' own, which passed our check, and 39% for those, which missed it: d³ and d⁵ ions were too small, and the d⁷ and d⁸ ions of Co, Ni and Cu too large."], "members": [{"member": "Mg_Zn, S = 1/2", "note": "on site 1 of In's 2 kinds (6 O at a mean 2.19 Å in the crystal); its one k-point may be rough; the PAW file's error in its metal's a is large", "HSE06": 4.8, "DD-PBE0": 4.83, "r²SCAN": 5.11, "PBEsol": 3.04}, {"member": "v_Ga, S = 1", "note": "on site 2 of In's 2 kinds (6 O at a mean 2.19 Å in the crystal)", "HSE06": -15.7, "DD-PBE0": -15.6, "r²SCAN": -19.1, "PBEsol": -14.7}, {"member": "v_In, S = 1", "note": "on site 1 of In's 2 kinds (6 O at a mean 2.19 Å in the crystal) and site 1 of In's 2 kinds (6 O at a mean 2.19 Å in the crystal)", "HSE06": -12.0, "DD-PBE0": -11.9, "r²SCAN": -21.8, "PBEsol": -18.8}, {"member": "v_Zn, S = 1/2", "note": "on site 1 of In's 2 kinds (6 O at a mean 2.19 Å in the crystal); perhaps not the lowest state", "HSE06": -17.7, "DD-PBE0": -17.6, "r²SCAN": -20.0, "PBEsol": -20.8}], "agreement": {"margin": 1.0, "all methods": {"on_each_member's_sign": {"agree": 4, "disagree": 0}, "on_each_pair's_order": {"agree": 3, "disagree": 2, "too_close_to_tell": 1}}, "DD-PBE0 against HSE06": {"on_each_member's_sign": {"agree": 4, "disagree": 0}, "on_each_pair's_order": {"agree": 6, "disagree": 0}, "mean_difference": 0.0825, "mean_absolute_difference_as_percent_of_the_mean_size": 0.7, "mean_absolute_difference_in_changes_between_members_as_percent_of_their_mean_size": 0.3}, "r²SCAN against HSE06": {"on_each_member's_sign": {"agree": 4, "disagree": 0}, "on_each_pair's_order": {"agree": 3, "disagree": 2, "too_close_to_tell": 1}, "mean_difference": -3.8, "mean_absolute_difference_as_percent_of_the_mean_size": 31.5, "mean_absolute_difference_in_changes_between_members_as_percent_of_their_mean_size": 44.1}, "PBEsol against HSE06": {"on_each_member's_sign": {"agree": 4, "disagree": 0}, "on_each_pair's_order": {"agree": 5, "disagree": 1}, "mean_difference": -2.67, "mean_absolute_difference_as_percent_of_the_mean_size": 25.2, "mean_absolute_difference_in_changes_between_members_as_percent_of_their_mean_size": 34.7}}}]}